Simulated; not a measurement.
{"formula": "VIr3In2", "space_group": "P4/mmm", "property": "Bader charges", "method": {"name": "r²SCAN, with Bader's analysis of the density", "program": "our DFT code", "known_error": "In our tests on over 100 crystals, our DFT code's and VASP's mean charges of an element differed by 0.01 e in the median, and by about 0.3 e at most, in perchlorates, where our DFT code's match a calculation with all the electrons."}, "notes": ["Sites are numbered by element in the order of the structure's list, and are given only where an element's atoms differ by 0.05 e or more.", "A Bader charge is not an oxidation state: in a salt it's usually smaller, and in an alloy it also counts how the atoms share the space.", "Our own script averages the atoms' charges, and gives any maximum of the density on a bond between two like atoms of a non-metal or metalloid to those atoms.", "Electrons between the atoms, as in an electride, count as an atom's unless the density has a maximum there.", "The values leave out spin–orbit coupling.", "The remaining notes are on the crystal's structure and ground state.", "r²SCAN can give a metal moments that are too large, or that the real one lacks, and can choose the wrong order."], "caution": "The crystal's structure or ground state is in some doubt; see the notes after the results.", "values": {"mean_charges_e": {"V": 1.34, "Ir": -0.98, "In": 0.8}, "charges_of_unlike_sites_e": {"Ir1": -0.87, "Ir2": -1.04}, "mean_basin_volumes_Å3": {"V": 8.7, "Ir": 19.3, "In": 14.1}}, "structure": {"cell": {"a": 2.938, "c": 10.974}, "sites": [["V", "1a", 0, 0, 0], ["Ir", "1d", 0.5, 0.5, 0.5], ["Ir", "2h", 0.5, 0.5, 0.1447], ["In", "2g", 0, 0, 0.328]], "relaxed_in": "r²SCAN", "starting_structure": "a guess, made by putting other elements into a known structure and scaling its cell"}, "ground_state": {"method": "r²SCAN", "program": "our DFT code", "energy_above_hull_meV_per_atom": 138, "magnetic_order": "antiferromagnetic", "kind_of_order_is_decided_in_this_method": false}, "notes_on_the_results": {"notes": ["The remaining notes are on the crystal's structure and ground state.", "The crystal's relaxation moved far from the starting structure.", "The magnetic order is undecided, since the lowest states are too close to rank with confidence."]}, "run_times": {"this_property": ["Our DFT code, r²SCAN single point with Bader charges (12 atoms, 576 k-points, spin-polarised): 27 s on 16 vCPUs (AMD EPYC)."]}}